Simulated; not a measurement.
{"material": "F-43m GaAs(110) on Pnma LaGaO₃(100)", "family": "junctions of semiconductors and insulators", "design": {"substrate": "LaGaO3", "film": "GaAs", "fit": 1}, "method": "One abrupt interface between two stoichiometric slabs in vacuum, at 0 K, with the film strained to the substrate. Indices are on the axes of each space group's standard setting. Each crystal was relaxed beforehand in r²SCAN+rVV10 in VASP. The learned potential PET-MAD ranked its faces and endings, and with D3 chose the arrangement, and but for magnetic metals and some other magnets set the film's thinning and inner displacements and each slab's far face, which DFT holds as they are. r²SCAN+rVV10 in our DFT code (PAW, 480 eV, dipole correction) relaxed up to 6 Å on each side of the interface, and the same atoms of each slab alone, for up to three pairs of endings. The values are those of the pair with the highest work of separation less the cost of its two cuts, which is the potential's less what the bare slabs gain in DFT. Band edges are those of the unstrained bulk crystals in HSE06, plus any spin–orbit shift from r²SCAN in VASP, lined up by the atoms' potentials in each slab's middle, and followed to the interface along any field there.", "check_against_measurements": {"summary": "The valence offsets were compared with published measurements on 103 pairs, whatever face was measured, and the conduction offsets on 40, many of them derived from measured gaps. They were 0.91 and 0.93 eV off (root mean square). Half of the valence offsets were within 0.38 eV, but 19 missed by over 1 eV, and the worst by 3.9 eV. Sorted afterwards, those with a face that is said to be made neutral by a partly filled plane, or with a warning of a field, did no better than predicting no change, and those with a gap of over 6 eV were about 1.2 eV off. The work and the dipole are unchecked. About a fifth of the library was added after this comparison: most of its magnets, ordered alloys and semimetals, every crystal of over 24 atoms, and those with Pr, Nd or a noble gas.", "properties": {"valence offset": {"bar": "missed, with a mean error in a change of 0.92 eV, against a bar of 0.35 and 1.76 for predicting no change", "least_change_taken_as_resolved": "0.95 eV"}, "conduction offset": {"bar": "missed, with a mean error in a change of 0.70 eV, against a bar of 0.35 and 1.42 for predicting no change", "least_change_taken_as_resolved": "0.95 eV"}}}, "known_limit": "Our DFT code often warns that a k-mesh, which is shifted off Γ, lacks the crystal's symmetry. For 107 bulk crystals with that warning, the HSE06 gaps were within 0.1 eV of VASP's. Its effect on the slabs is untested.", "warnings": ["Nothing tests how far the two crystals would react in time, or whether this interface could be grown. Other faces, endings or oxygen contents can give very different values."], "caution": "Some of these results are doubtful; see the notes after them.", "substrate": {"formula": "LaGaO3", "space_group": "Pnma", "lattice_lengths_A": [5.491, 7.771, 5.51], "face": "(100)", "cells_in_the_ending": 1, "outer_planes_before_relaxing": "O₂, La₂Ga₂O₂ at 1.2 Å, O₄ at 2.6 Å (the cut goes through a plane of O₄, and leaves it partly filled, with O₂)", "on_the_relaxed_bare_face": "each element's outermost atom lies at a depth of 0.0 Å for O, 0.8 Å for La and 1.0 Å for Ga", "hse06_gap_eV": 5.5, "r2scan_rvv10_gap_without_spin_orbit_coupling_eV": 4.46, "spin_orbit_coupling_included": true, "bare_ionisation_energy_eV": 7.53, "bare_electron_affinity_eV": 2.03}, "film": {"formula": "GaAs", "space_group": "F-43m", "lattice_lengths_A": [5.65, 5.65, 5.65], "face": "(110)", "cells_in_the_ending": 1, "outer_planes_before_relaxing": "GaAs, GaAs at 2.0 Å", "on_the_relaxed_bare_face": "each element's outermost atom lies at a depth of 0.0 Å for As and 0.7 Å for Ga", "note": "The lattice lengths are the unstrained crystal's, and the bare levels the strained film's.", "hse06_gap_eV": 1.31, "r2scan_rvv10_gap_without_spin_orbit_coupling_eV": 1.02, "spin_orbit_coupling_included": true, "bare_ionisation_energy_eV": 5.11, "bare_electron_affinity_eV": 3.81}, "fit": "2 cells of GaAs(110) on 1 of LaGaO₃(100), with [001] along [001], in 42.8 Å² and 118 atoms; the film is strained by −2.5% and −2.7% in the plane and +1.6% along its normal", "values": {"valence_offset_eV": 3.96, "conduction_offset_eV": -0.24, "work_of_separation_J_per_m2": 1.42, "shortest_distance_across_A": 1.97, "interface_dipole_eV": 1.54, "alignment": "straddling (type I), with the lower conduction edge in GaAs and the higher valence edge in GaAs"}, "standard_errors": {}, "definitions": {"valence_offset_eV": "The film's valence edge less the substrate's.", "conduction_offset_eV": "The film's conduction edge less the substrate's.", "work_of_separation_J_per_m2": "The energy to part the interface into two relaxed slabs, with the film still strained.", "shortest_distance_across_A": "The shortest distance between an atom of the substrate and one of the film.", "interface_dipole_eV": "How far joining raises the film's levels against the substrate's, from where a common vacuum level puts them."}, "search": ["the learned potential PET-MAD, with D3's dispersion, relaxed 32 placings of 2 pairs of endings, and has a work of separation of 1.46 J/m² for this one", "LaGaO₃ ends, before relaxing and in one cell of its face, in O₂, La₂Ga₂O₂ at 1.2 Å, O₄ at 2.6 Å (the cut goes through a plane of O₄, and leaves it partly filled, with O₂)", "GaAs ends, before relaxing and in one cell of its face, in GaAs, GaAs at 2.0 Å"], "other_endings": ["in the same DFT with LaGaO₃ ending in O₂, La₂Ga₂O₂ at 1.5 Å, O₄ at 2.9 Å (the cut goes through a plane of O₄, and leaves it partly filled, with O₂), which ranks 0.80 J/m² behind: valence offset +3.30 eV, conduction offset −0.90 eV, dipole +0.75 eV and work of separation 0.64 J/m², with a bare ionisation energy of 7.65 eV for LaGaO₃ and Ga–O nearest across (its joined cell's furthest atom, of O, moved 0.65 Å)"], "bonding": "shortest distance across 1.97 Å (Ga–O, the film's atom first); contacts within 1.17 times their covalent radii and 0.7 Å of both atoms' shortest: Ga–O 4.7 per nm² at 1.97 Å, As–La 4.7 per nm² at 3.12–3.21 Å", "structure": {"cell_A": [[5.51, 0.0, 0.0], [0.0, 7.771, 0.0], [0.0, 0.0, 56.0]], "symbols": "O O La O Ga Ga O La O O O O La O Ga Ga O La O O O O La O Ga Ga O La O O O O La O Ga Ga O La O O O O La O Ga Ga O La O O O O La O Ga Ga O La O O O O La O Ga Ga O La O O Ga As Ga As Ga As Ga As Ga As Ga As Ga As Ga As Ga As Ga As Ga As Ga As Ga As Ga As Ga As Ga As Ga As Ga As Ga As Ga As Ga As Ga As Ga As Ga As", "substrate_atoms": 70, "positions_from_the_learned_potential_A": [[1.03, 3.97, 6.6], [1.03, 7.69, 6.6], [0.16, 1.94, 7.45], [3.16, 5.83, 7.45], [2.61, 7.7, 7.64], [2.61, 3.96, 7.64], [2.6, 1.94, 7.63], [0.06, 5.83, 7.67], [4.29, 3.67, 8.7], [4.29, 0.22, 8.7], [1.59, 4.15, 9.24], [1.59, 7.5, 9.24], [2.84, 1.94, 10.16], [5.15, 5.83, 10.31], [5.51, 7.76, 10.32], [5.51, 3.9, 10.32], [0.35, 1.94, 10.3], [2.75, 5.83, 10.51], [4.01, 3.6, 11.56], [4.01, 0.29, 11.56], [1.23, 4.17, 11.86], [1.23, 7.48, 11.86], [5.48, 1.94, 12.97], [3.14, 5.83, 13.04], [2.76, 0.0, 13.09], [2.76, 3.89, 13.09], [2.37, 1.94, 13.14], [0.03, 5.83, 13.21], [4.28, 3.6, 14.32], [4.28, 0.29, 14.32], [1.52, 4.17, 14.61], [1.52, 7.48, 14.61], [2.78, 1.94, 15.71], [5.13, 5.83, 15.79], [0.0, 0.0, 15.84], [0.0, 3.89, 15.84], [0.38, 1.94, 15.89], [2.73, 5.83, 15.96], [3.99, 3.6, 17.06], [3.99, 0.29, 17.06], [1.23, 4.17, 17.36], [1.23, 7.48, 17.36], [5.48, 1.94, 18.46], [3.14, 5.83, 18.53], [2.76, 0.0, 18.58], [2.76, 3.89, 18.58], [2.37, 1.94, 18.63], [0.03, 5.83, 18.7], [4.29, 3.65, 19.8], [4.29, 0.23, 19.8], [1.54, 4.12, 20.16], [1.54, 7.53, 20.16], [2.78, 1.94, 21.17], [5.23, 5.83, 21.32], [0.01, 0.01, 21.35], [0.01, 3.88, 21.35], [0.32, 1.94, 21.4], [2.79, 5.82, 21.36], [3.93, 3.67, 22.46], [3.93, 0.21, 22.46], [1.03, 4.09, 23.1], [1.03, 7.56, 23.1], [5.41, 1.94, 24.01], [2.97, 5.83, 23.78], [2.74, 0.04, 23.93], [2.74, 3.84, 23.93], [2.37, 1.94, 23.79], [5.28, 5.83, 24.22], [4.12, 3.77, 25.25], [4.12, 0.12, 25.24], [0.06, 1.95, 48.7], [4.37, 0.01, 49.4], [3.25, 0.01, 47.19], [1.82, 1.96, 47.07], [0.46, 1.96, 45.05], [4.55, 0.02, 45.09], [3.23, 0.02, 43.04], [1.82, 1.96, 43.04], [0.48, 1.96, 41.01], [4.58, 0.02, 41.01], [3.23, 0.02, 38.98], [1.82, 1.96, 38.98], [0.48, 1.96, 36.96], [4.58, 0.02, 36.96], [3.23, 0.02, 34.93], [1.82, 1.96, 34.93], [0.48, 1.96, 32.9], [4.58, 0.02, 32.9], [3.23, 0.0, 30.86], [1.83, 1.96, 30.89], [0.5, 1.95, 28.86], [4.59, 0.01, 28.86], [3.13, 0.07, 26.92], [1.62, 1.95, 26.76], [0.06, 5.84, 48.7], [4.37, 3.89, 49.4], [3.25, 3.9, 47.19], [1.82, 5.84, 47.07], [0.46, 5.84, 45.05], [4.55, 3.9, 45.09], [3.23, 3.9, 43.04], [1.82, 5.85, 43.04], [0.48, 5.84, 41.01], [4.58, 3.9, 41.01], [3.23, 3.9, 38.98], [1.82, 5.85, 38.98], [0.48, 5.84, 36.96], [4.58, 3.9, 36.96], [3.23, 3.9, 34.93], [1.82, 5.85, 34.93], [0.48, 5.84, 32.9], [4.58, 3.9, 32.9], [3.23, 3.91, 30.86], [1.8, 5.84, 30.86], [0.51, 5.84, 28.78], [4.59, 3.9, 28.86], [3.13, 3.84, 26.92], [1.74, 5.84, 26.71]], "relaxed_positions_A": [[1.03, 3.97, 6.6], [1.03, 7.69, 6.6], [0.16, 1.94, 7.45], [3.16, 5.83, 7.45], [2.61, 7.7, 7.64], [2.61, 3.96, 7.64], [2.6, 1.94, 7.63], [0.06, 5.83, 7.67], [4.29, 3.67, 8.7], [4.29, 0.22, 8.7], [1.59, 4.15, 9.24], [1.59, 7.5, 9.24], [2.84, 1.94, 10.16], [5.15, 5.83, 10.31], [5.51, 7.76, 10.32], [5.51, 3.9, 10.32], [0.35, 1.94, 10.3], [2.75, 5.83, 10.51], [4.01, 3.6, 11.56], [4.01, 0.29, 11.56], [1.23, 4.17, 11.86], [1.23, 7.48, 11.86], [5.48, 1.94, 12.97], [3.14, 5.83, 13.04], [2.76, 0.0, 13.09], [2.76, 3.89, 13.09], [2.37, 1.94, 13.14], [0.03, 5.83, 13.21], [4.28, 3.6, 14.32], [4.28, 0.29, 14.32], [1.52, 4.17, 14.61], [1.52, 7.48, 14.61], [2.78, 1.94, 15.71], [5.13, 5.83, 15.79], [0.0, 0.0, 15.84], [0.0, 3.89, 15.84], [0.38, 1.94, 15.89], [2.73, 5.83, 15.96], [3.99, 3.6, 17.06], [3.99, 0.29, 17.06], [1.23, 4.17, 17.36], [1.23, 7.48, 17.36], [5.48, 1.94, 18.46], [3.14, 5.83, 18.53], [2.76, 0.0, 18.58], [2.76, 3.89, 18.58], [2.37, 1.94, 18.63], [0.03, 5.83, 18.7], [4.3, 3.64, 19.77], [4.3, 0.25, 19.77], [1.54, 4.13, 20.15], [1.54, 7.52, 20.15], [2.77, 1.94, 21.17], [5.21, 5.83, 21.26], [-0.0, 0.0, 21.34], [-0.0, 3.88, 21.34], [0.34, 1.94, 21.38], [2.76, 5.83, 21.4], [3.93, 3.67, 22.43], [3.93, 0.22, 22.43], [1.06, 4.12, 23.07], [1.06, 7.54, 23.07], [5.42, 1.94, 24.03], [2.99, 5.83, 23.8], [2.76, 0.04, 23.93], [2.76, 3.84, 23.93], [2.37, 1.94, 23.77], [5.32, 5.83, 24.29], [4.15, 3.76, 25.23], [4.15, 0.13, 25.22], [0.06, 1.94, 48.72], [4.37, 0.0, 49.42], [3.25, 0.01, 47.21], [1.82, 1.95, 47.09], [0.46, 1.95, 45.07], [4.55, 0.01, 45.11], [3.23, 0.01, 43.06], [1.82, 1.95, 43.06], [0.48, 1.95, 41.03], [4.58, 0.01, 41.03], [3.23, 0.01, 39.0], [1.82, 1.95, 39.0], [0.48, 1.95, 36.97], [4.58, 0.01, 36.97], [3.23, 0.01, 34.94], [1.82, 1.95, 34.94], [0.48, 1.95, 32.92], [4.58, 0.01, 32.92], [3.23, -0.0, 30.89], [1.83, 1.95, 30.9], [0.5, 1.95, 28.87], [4.59, 0.01, 28.87], [3.15, 0.07, 26.92], [1.63, 1.95, 26.74], [0.06, 5.83, 48.72], [4.37, 3.89, 49.42], [3.25, 3.89, 47.21], [1.82, 5.83, 47.09], [0.46, 5.84, 45.07], [4.55, 3.89, 45.11], [3.23, 3.89, 43.06], [1.82, 5.84, 43.06], [0.48, 5.84, 41.03], [4.58, 3.9, 41.03], [3.23, 3.89, 39.0], [1.82, 5.84, 39.0], [0.48, 5.84, 36.97], [4.58, 3.9, 36.97], [3.23, 3.89, 34.94], [1.82, 5.84, 34.94], [0.48, 5.84, 32.92], [4.58, 3.9, 32.92], [3.23, 3.9, 30.89], [1.81, 5.84, 30.88], [0.51, 5.84, 28.81], [4.59, 3.89, 28.87], [3.15, 3.83, 26.92], [1.77, 5.84, 26.72]], "largest_force_eV_per_A": 0.006}, "notes_on_the_results": {"warnings": ["LaGaO₃'s bare levels, and so the dipole, are those of its partly filled plane, and may be far from a real surface's. So may the line-up, where the crystals hardly bond."]}, "run_times": ["structure search with the learned potential PET-MAD and D3 (118 atoms): 772 s on 16 vCPUs (AMD EPYC).", "r²SCAN+rVV10 potentials and edges of a bulk crystal in our DFT code, 2 runs (2 to 20 atoms): 6 to 9 s each on 16 vCPUs (AMD EPYC, Intel Xeon).", "HSE06 band edges of a bulk crystal in our DFT code (20 atoms): 12 s on 60 vCPUs (AMD EPYC).", "HSE06 band edges of a bulk crystal in our DFT code (2 atoms): 11 s on 16 vCPUs (Intel Xeon).", "r²SCAN+rVV10 relaxation of a slab in our DFT code, 5 runs (48 to 118 atoms): 42 to 572 s each on 16 vCPUs (AMD EPYC, Intel Xeon).", "r²SCAN+rVV10 single point of a slab in our DFT code, 5 runs (48 to 118 atoms): 39 to 193 s each on 16 vCPUs (AMD EPYC, Intel Xeon)."]}